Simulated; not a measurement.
{"series": "A free film of wurtzite (P6₃mc) ZnO with (0001) faces, 6 layers of cations thick, in a 2×2 cell, at its crystal's own lattice, with n × (NH2⁻ added on the polarisation's positive face and H⁺ added on its negative one) in the cell", "what_changes": "the number n", "about": "These values are gathered from the members' own records, and the series may have further members that aren't given here. A pair of members is compared in the methods that have both. The methods disagree on it if two put it in opposite orders, each by more than any stated margin, and it's otherwise too close to tell if one is within that margin. Signs are counted likewise. A percentage is null where the mean size is within the margin. Agreement between methods doesn't show that they're right.", "quantities": [{"quantity": "the film's energy over the compound's usual crystal, against free NH3 at 0 K, in meV per cation", "methods_and_checks": ["Single points, in VASP unless another code is named, on r²SCAN+rVV10 structures that the learned potential PET-MAD searched, at 0 K with static nuclei. One-shot HSE06 is HSE06's energy and levels on r²SCAN+rVV10's orbitals, without self-consistency. It hasn't been checked against measurements. A search with twice the effort, from another seed, found a lower form, by over 0.02 J/m², in 3 of 34 films with an ending or moved ions that keep their phase. The largest gain was 0.09 J/m², or 8% of their mean surface energy. The records give the forms so found, but a film with no such start may have missed as much."], "members": [{"member": "n = 1", "note": "Its faces have over 11 μC/cm² of uncancelled charge. The gap of the film is closed in r²SCAN+rVV10, so electrons may have moved between its faces or into empty states. Its k-mesh is then too coarse, so its energies and the vacuum's step are unsure, and no band edge is given. The bare film that its change counts from is only metastable, 0.14 J/m² over one that has left the phase, in r²SCAN+rVV10.", "r²SCAN+rVV10": 231.9, "r²SCAN": 207.5, "PBEsol": 182.0, "LDA": 184.1}, {"member": "n = 2", "note": "The bare film that its change counts from is only metastable, 0.14 J/m² over one that has left the phase, in r²SCAN+rVV10.", "r²SCAN+rVV10": 143.8, "r²SCAN": 122.6, "PBEsol": 107.4, "LDA": 111.9, "one-shot HSE06": 111.4}, {"member": "n = 3", "note": "Its faces have over 11 μC/cm² of uncancelled charge. The relaxation of the film didn't fully settle, and a force of 0.03 eV/Å is left. The gap of the film is closed in r²SCAN+rVV10, so electrons may have moved between its faces or into empty states. Its k-mesh is then too coarse, so its energies and the vacuum's step are unsure, and no band edge is given. The bare film that its change counts from is only metastable, 0.14 J/m² over one that has left the phase, in r²SCAN+rVV10.", "r²SCAN+rVV10": 214.8, "r²SCAN": 200.8, "PBEsol": 173.7, "LDA": 172.0}, {"member": "n = 4", "note": "Its faces have over 11 μC/cm² of uncancelled charge. The bare film that its change counts from is only metastable, 0.14 J/m² over one that has left the phase, in r²SCAN+rVV10. Some of its molecules are on no cation, and its levels depend on how those are turned, so they aren't compared.", "r²SCAN+rVV10": 212.9, "r²SCAN": 203.6, "PBEsol": 157.7, "LDA": 140.0, "one-shot HSE06": 198.3}], "agreement": {"margin": 3.0, "all methods": {"on_each_member's_sign": {"agree": 4, "disagree": 0}, "on_each_pair's_order": {"agree": 5, "disagree": 0, "too_close_to_tell": 1}}, "r²SCAN against r²SCAN+rVV10": {"on_each_member's_sign": {"agree": 4, "disagree": 0}, "on_each_pair's_order": {"agree": 5, "disagree": 0, "too_close_to_tell": 1}, "mean_difference": -17.2, "mean_absolute_difference_as_percent_of_the_mean_size": 8.6, "mean_absolute_difference_in_changes_between_members_as_percent_of_their_mean_size": 19.7}, "PBEsol against r²SCAN+rVV10": {"on_each_member's_sign": {"agree": 4, "disagree": 0}, "on_each_pair's_order": {"agree": 5, "disagree": 0, "too_close_to_tell": 1}, "mean_difference": -45.7, "mean_absolute_difference_as_percent_of_the_mean_size": 22.7, "mean_absolute_difference_in_changes_between_members_as_percent_of_their_mean_size": 24.5}, "LDA against r²SCAN+rVV10": {"on_each_member's_sign": {"agree": 4, "disagree": 0}, "on_each_pair's_order": {"agree": 5, "disagree": 0, "too_close_to_tell": 1}, "mean_difference": -48.9, "mean_absolute_difference_as_percent_of_the_mean_size": 24.3, "mean_absolute_difference_in_changes_between_members_as_percent_of_their_mean_size": 48.1}, "one-shot HSE06 against r²SCAN+rVV10": {"on_each_member's_sign": {"agree": 2, "disagree": 0}, "on_each_pair's_order": {"agree": 1, "disagree": 0}, "mean_difference": -23.5, "mean_absolute_difference_as_percent_of_the_mean_size": 13.2, "mean_absolute_difference_in_changes_between_members_as_percent_of_their_mean_size": 25.8}}}, {"quantity": "the energy of the change from the bare film, against free NH3 at 0 K, in eV for each pair of charges", "methods_and_checks": ["Single points, in VASP unless another code is named, on r²SCAN+rVV10 structures that the learned potential PET-MAD searched, at 0 K with static nuclei. One-shot HSE06 is HSE06's energy and levels on r²SCAN+rVV10's orbitals, without self-consistency. It hasn't been checked against measurements. A search with twice the effort, from another seed, found a lower form, by over 0.02 J/m², in 3 of 34 films with an ending or moved ions that keep their phase. The largest gain was 0.09 J/m², or 8% of their mean surface energy. The records give the forms so found, but a film with no such start may have missed as much."], "members": [{"member": "n = 1", "note": "Its faces have over 11 μC/cm² of uncancelled charge. The gap of the film is closed in r²SCAN+rVV10, so electrons may have moved between its faces or into empty states. Its k-mesh is then too coarse, so its energies and the vacuum's step are unsure, and no band edge is given. The bare film that its change counts from is only metastable, 0.14 J/m² over one that has left the phase, in r²SCAN+rVV10.", "r²SCAN+rVV10": -3.425, "r²SCAN": -3.375, "PBEsol": -3.106, "LDA": -3.087}, {"member": "n = 2", "note": "The bare film that its change counts from is only metastable, 0.14 J/m² over one that has left the phase, in r²SCAN+rVV10.", "r²SCAN+rVV10": -2.769, "r²SCAN": -2.706, "PBEsol": -2.448, "LDA": -2.41}, {"member": "n = 3", "note": "Its faces have over 11 μC/cm² of uncancelled charge. The relaxation of the film didn't fully settle, and a force of 0.03 eV/Å is left. The gap of the film is closed in r²SCAN+rVV10, so electrons may have moved between its faces or into empty states. Its k-mesh is then too coarse, so its energies and the vacuum's step are unsure, and no band edge is given. The bare film that its change counts from is only metastable, 0.14 J/m² over one that has left the phase, in r²SCAN+rVV10.", "r²SCAN+rVV10": -1.278, "r²SCAN": -1.178, "PBEsol": -1.102, "LDA": -1.125}, {"member": "n = 4", "note": "Its faces have over 11 μC/cm² of uncancelled charge. The bare film that its change counts from is only metastable, 0.14 J/m² over one that has left the phase, in r²SCAN+rVV10. Some of its molecules are on no cation, and its levels depend on how those are turned, so they aren't compared.", "r²SCAN+rVV10": -0.97, "r²SCAN": -0.867, "PBEsol": -0.922, "LDA": -1.036}], "agreement": {"margin": 0.03, "all methods": {"on_each_member's_sign": {"agree": 4, "disagree": 0}, "on_each_pair's_order": {"agree": 6, "disagree": 0}}, "r²SCAN against r²SCAN+rVV10": {"on_each_member's_sign": {"agree": 4, "disagree": 0}, "on_each_pair's_order": {"agree": 6, "disagree": 0}, "mean_difference": 0.079, "mean_absolute_difference_as_percent_of_the_mean_size": 3.7, "mean_absolute_difference_in_changes_between_members_as_percent_of_their_mean_size": 2.2}, "PBEsol against r²SCAN+rVV10": {"on_each_member's_sign": {"agree": 4, "disagree": 0}, "on_each_pair's_order": {"agree": 6, "disagree": 0}, "mean_difference": 0.216, "mean_absolute_difference_as_percent_of_the_mean_size": 10.2, "mean_absolute_difference_in_changes_between_members_as_percent_of_their_mean_size": 10.9}, "LDA against r²SCAN+rVV10": {"on_each_member's_sign": {"agree": 4, "disagree": 0}, "on_each_pair's_order": {"agree": 6, "disagree": 0}, "mean_difference": 0.196, "mean_absolute_difference_as_percent_of_the_mean_size": 10.9, "mean_absolute_difference_in_changes_between_members_as_percent_of_their_mean_size": 16.5}}}, {"quantity": "the vacuum's level beside the polarisation's negative face, over that beside its positive one, in eV", "methods_and_checks": ["Single points, in VASP unless another code is named, on r²SCAN+rVV10 structures that the learned potential PET-MAD searched, at 0 K with static nuclei. One-shot HSE06 is HSE06's energy and levels on r²SCAN+rVV10's orbitals, without self-consistency. It hasn't been checked against measurements. A search with twice the effort, from another seed, found a lower form, by over 0.02 J/m², in 3 of 34 films with an ending or moved ions that keep their phase. The largest gain was 0.09 J/m², or 8% of their mean surface energy. The records give the forms so found, but a film with no such start may have missed as much. With hydrogen on the faces, the levels depend on which of several nearly tied arrangements is lowest. In 33 of our first 94 watered films with several forms, those within 0.1 eV of each other differed by over 0.5 eV in the vacuum's step, and by up to 1.9 eV, or 30% of an ionisation energy."], "members": [{"member": "n = 1", "note": "Its faces have over 11 μC/cm² of uncancelled charge. The gap of the film is closed in r²SCAN+rVV10, so electrons may have moved between its faces or into empty states. Its k-mesh is then too coarse, so its energies and the vacuum's step are unsure, and no band edge is given. The bare film that its change counts from is only metastable, 0.14 J/m² over one that has left the phase, in r²SCAN+rVV10.", "r²SCAN+rVV10": 3.57, "r²SCAN": 3.62, "PBEsol": 3.28, "LDA": 3.36}, {"member": "n = 2", "note": "The bare film that its change counts from is only metastable, 0.14 J/m² over one that has left the phase, in r²SCAN+rVV10.", "r²SCAN+rVV10": 0.2, "r²SCAN": 0.19, "PBEsol": 0.2, "LDA": 0.25}, {"member": "n = 3", "note": "Its faces have over 11 μC/cm² of uncancelled charge. The relaxation of the film didn't fully settle, and a force of 0.03 eV/Å is left. The gap of the film is closed in r²SCAN+rVV10, so electrons may have moved between its faces or into empty states. Its k-mesh is then too coarse, so its energies and the vacuum's step are unsure, and no band edge is given. The bare film that its change counts from is only metastable, 0.14 J/m² over one that has left the phase, in r²SCAN+rVV10.", "r²SCAN+rVV10": -2.47, "r²SCAN": -2.57, "PBEsol": -2.35, "LDA": -2.18}], "agreement": {"margin": 0.05, "all methods": {"on_each_member's_sign": {"agree": 3, "disagree": 0}, "on_each_pair's_order": {"agree": 3, "disagree": 0}}, "r²SCAN against r²SCAN+rVV10": {"on_each_member's_sign": {"agree": 3, "disagree": 0}, "on_each_pair's_order": {"agree": 3, "disagree": 0}, "mean_difference": -0.02, "mean_absolute_difference_as_percent_of_the_mean_size": 2.6, "mean_absolute_difference_in_changes_between_members_as_percent_of_their_mean_size": 2.5}, "PBEsol against r²SCAN+rVV10": {"on_each_member's_sign": {"agree": 3, "disagree": 0}, "on_each_pair's_order": {"agree": 3, "disagree": 0}, "mean_difference": -0.0567, "mean_absolute_difference_as_percent_of_the_mean_size": 6.6, "mean_absolute_difference_in_changes_between_members_as_percent_of_their_mean_size": 6.8}, "LDA against r²SCAN+rVV10": {"on_each_member's_sign": {"agree": 3, "disagree": 0}, "on_each_pair's_order": {"agree": 3, "disagree": 0}, "mean_difference": 0.0433, "mean_absolute_difference_as_percent_of_the_mean_size": 8.8, "mean_absolute_difference_in_changes_between_members_as_percent_of_their_mean_size": 8.3}}}, {"quantity": "the polar shift in the film's middle, as a percentage of the crystal's", "methods_and_checks": ["Single points, in VASP unless another code is named, on r²SCAN+rVV10 structures that the learned potential PET-MAD searched, at 0 K with static nuclei. One-shot HSE06 is HSE06's energy and levels on r²SCAN+rVV10's orbitals, without self-consistency. It hasn't been checked against measurements. A search with twice the effort, from another seed, found a lower form, by over 0.02 J/m², in 3 of 34 films with an ending or moved ions that keep their phase. The largest gain was 0.09 J/m², or 8% of their mean surface energy. The records give the forms so found, but a film with no such start may have missed as much. With hydrogen on the faces, the levels depend on which of several nearly tied arrangements is lowest. In 33 of our first 94 watered films with several forms, those within 0.1 eV of each other differed by over 0.5 eV in the vacuum's step, and by up to 1.9 eV, or 30% of an ionisation energy."], "members": [{"member": "n = 1", "note": "Its faces have over 11 μC/cm² of uncancelled charge. The gap of the film is closed in r²SCAN+rVV10, so electrons may have moved between its faces or into empty states. Its k-mesh is then too coarse, so its energies and the vacuum's step are unsure, and no band edge is given. The bare film that its change counts from is only metastable, 0.14 J/m² over one that has left the phase, in r²SCAN+rVV10.", "r²SCAN+rVV10": 74.0}, {"member": "n = 2", "note": "The bare film that its change counts from is only metastable, 0.14 J/m² over one that has left the phase, in r²SCAN+rVV10.", "r²SCAN+rVV10": 103.0}, {"member": "n = 3", "note": "Its faces have over 11 μC/cm² of uncancelled charge. The relaxation of the film didn't fully settle, and a force of 0.03 eV/Å is left. The gap of the film is closed in r²SCAN+rVV10, so electrons may have moved between its faces or into empty states. Its k-mesh is then too coarse, so its energies and the vacuum's step are unsure, and no band edge is given. The bare film that its change counts from is only metastable, 0.14 J/m² over one that has left the phase, in r²SCAN+rVV10.", "r²SCAN+rVV10": 116.0}, {"member": "n = 4", "note": "Its faces have over 11 μC/cm² of uncancelled charge. The bare film that its change counts from is only metastable, 0.14 J/m² over one that has left the phase, in r²SCAN+rVV10. Some of its molecules are on no cation, and its levels depend on how those are turned, so they aren't compared.", "r²SCAN+rVV10": 103.0}]}]}